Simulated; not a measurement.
{"material": "I4/mmm TiAl₃(112) on P3₁21 AlPO₄(10-10)", "family": "metals on semiconductors and insulators", "design": {"substrate": "AlPO4", "film": "TiAl3", "fit": 1}, "method": "One abrupt interface between two stoichiometric slabs in vacuum, at 0 K, with the film strained to the substrate. Indices are on the axes of each space group's standard setting. Each crystal was relaxed beforehand in r²SCAN+rVV10 in VASP. The learned potential PET-MAD ranked its faces and endings, and with D3 chose the arrangement, and but for magnetic metals and some other magnets set the film's thinning and inner displacements and each slab's far face, which DFT holds as they are. r²SCAN+rVV10 in our DFT code (PAW, 480 eV, dipole correction) relaxed up to 6 Å on each side of the interface, and the same atoms of each slab alone, for up to three pairs of endings. The values are those of the pair with the highest work of separation less the cost of its two cuts, which is the potential's less what the bare slabs gain in DFT. Band edges are those of the unstrained bulk crystals in HSE06, plus any spin–orbit shift from r²SCAN in VASP, lined up by the atoms' potentials in each slab's middle, and followed to the interface along any field there.", "check_against_measurements": {"summary": "The barriers were compared with published measurements on 249 pairs, whatever face was measured and with a pair's two barriers related by its measured gap, and were 0.45 eV off for electrons and 0.53 for holes (root mean square), with the largest misses on wide gaps. Their differences between two substrates under one metal beat predicting none, though for electrons only narrowly without the gaps of over 5 eV, but those between two metals on one substrate didn't: they were 0.44 eV off against 0.38, though 70% of those measured at 0.2 eV or more had the right sign. The works were compared with those of 62 pairs, mostly from liquid drops on ceramics or glass and then raised by 28% (the median by which the solid metals' calculated surface energies exceed their liquids' measured surface tensions), and were 0.76 J/m² too high on average, most of all on nitrides, SiC and diamond, and their differences were worse than predicting none (1.04 against 0.54 J/m²). The dipole is unchecked. Where two metals' barriers were calculated to differ by 0.65 eV or more, the measured difference was typically a third of that, so a ranking of metals is the calculation's, and may not hold in real contacts. The 25 electron barriers that were calculated at 0.6 eV or less, with 1.5 eV or more for holes, were 0.5 eV too low on average. About a fifth of the library was added after this comparison: most of its magnets, ordered alloys and semimetals, every crystal of over 24 atoms, and those with Pr, Nd or a noble gas. Eleven electron barriers with those metals, seven of them Cr's, were then 0.77 eV off, or 0.43 without Cr on BN, which was 2.2 eV too low. Three more were stopped unfinished.", "properties": {"electron barrier": {"bar": "missed, with an error in a change of substrate of 0.63 eV, against a bar of 0.40 and 1.31 for predicting no change", "least_change_taken_as_resolved": "0.65 eV"}, "hole barrier": {"bar": "missed, with an error in a change of substrate of 0.80 eV, against a bar of 0.40 and 1.71 for predicting no change", "least_change_taken_as_resolved": "0.8 eV"}}, "failed": {"a barrier's change between two metals on one substrate": "an error of 0.44 eV, against a bar of 0.40 and 0.38 for predicting no change", "work of separation": "an error in a change of 1.04 J/m², against a bar of 0.45 and 0.54 for predicting no change"}}, "known_limit": "Against measurements of liquid metals on crystals with a gap, this method's works of separation did worse than predicting no change. They are those of ideal, clean faces, and can be many times the measured ones, above all on diamond, SiC and nitrides.", "warnings": ["Nothing tests how far the two crystals would react in time, or whether this interface could be grown. Other faces, endings or oxygen contents can give very different values."], "caution": "Some of these results are doubtful; see the notes after them.", "substrate": {"formula": "AlPO4", "space_group": "P3_121", "lattice_lengths_A": [4.892, 4.892, 10.883], "face": "(10-10)", "cells_in_the_ending": 1, "outer_planes_before_relaxing": "O, PO at 1.2 Å, AlO at 1.8 Å, O₂ at 2.4 Å", "on_the_relaxed_bare_face": "each element's outermost atom lies at a depth of 0.0 Å for O, 1.2 Å for P and 1.9 Å for Al", "hse06_gap_eV": 7.84, "r2scan_rvv10_gap_without_spin_orbit_coupling_eV": 6.56, "spin_orbit_coupling_included": false, "bare_ionisation_energy_eV": 11.5, "bare_electron_affinity_eV": 3.66}, "film": {"formula": "TiAl3", "space_group": "I4/mmm", "lattice_lengths_A": [3.816, 3.816, 8.548], "face": "(112)", "cells_in_the_ending": 1, "outer_planes_before_relaxing": "TiAl₃, TiAl₃ at 2.3 Å", "on_the_relaxed_bare_face": "each element's outermost atom lies at a depth of 0.0 Å for Al and 0.2 Å for Ti", "note": "The lattice lengths are the unstrained crystal's, and the bare levels the strained film's.", "bare_work_function_eV": 4.26}, "fit": "2 cells of TiAl₃(112) on 1 of AlPO₄(10-10), with [11-1] along [1-210], in 53.2 Å² and 138 atoms; the film is strained by +0.8% and −3.2% in the plane and +0.6% along its normal", "values": {"electron_barrier_eV": 1.22, "hole_barrier_eV": 6.62, "work_of_separation_J_per_m2": 0.6, "shortest_distance_across_A": 1.94, "interface_dipole_eV": -0.62}, "standard_errors": {}, "definitions": {"electron_barrier_eV": "The substrate's conduction edge less the Fermi level.", "hole_barrier_eV": "The Fermi level less the substrate's valence edge.", "work_of_separation_J_per_m2": "The energy to part the interface into two relaxed slabs, with the film still strained.", "shortest_distance_across_A": "The shortest distance between an atom of the substrate and one of the film.", "interface_dipole_eV": "How far joining raises the film's levels against the substrate's, from where a common vacuum level puts them."}, "search": ["the learned potential PET-MAD, with D3's dispersion, relaxed 32 placings, and has a work of separation of 0.89 J/m² for this one", "AlPO₄ ends, before relaxing and in one cell of its face, in O, PO at 1.2 Å, AlO at 1.8 Å, O₂ at 2.4 Å", "TiAl₃ ends, before relaxing and in one cell of its face, in TiAl₃, TiAl₃ at 2.3 Å"], "other_endings": [], "bonding": "shortest distance across 1.94 Å (Al–O, the film's atom first); contacts within 1.17 times their covalent radii and 0.7 Å of both atoms' shortest: Al–O 1.9 per nm² at 1.94 Å, Ti–O 3.8 per nm² at 2.36 Å, Al–Al 1.9 per nm² at 2.73 Å, Ti–P 1.9 per nm² at 2.92 Å", "structure": {"cell_A": [[4.892, 0.0, 0.0], [0.0, 10.883, 0.0], [0.0, 0.0, 50.4]], "symbols": "O O P Al O O O O Al P O O O O O O P Al Al P O O O O O O Al P O O O O O O P Al Al P O O O O O O Al P O O O O O O P Al Al P O O O O O O Al P O O O O O O P Al Al P O O O O O O Al P O O O O Al P O O Ti Al Al Al Ti Al Al Al Ti Al Al Al Ti Al Al Al Ti Al Al Al Ti Al Al Al Ti Al Al Al Ti Al Al Al Ti Al Al Al Ti Al Al Al Ti Al Al Al Ti Al Al Al", "substrate_atoms": 90, "positions_from_the_learned_potential_A": [[4.5, 2.46, 6.83], [2.45, 1.32, 7.87], [3.93, 1.81, 7.99], [1.43, 0.25, 8.67], [4.66, 0.5, 8.5], [3.94, 2.71, 9.3], [3.71, 8.45, 9.2], [1.91, 10.12, 9.93], [3.44, 2.73, 10.89], [2.85, 8.9, 10.29], [1.88, 7.85, 10.87], [1.77, 2.13, 11.06], [3.64, 9.49, 11.53], [3.63, 4.21, 11.72], [4.44, 1.39, 12.01], [4.46, 6.53, 12.12], [1.08, 1.71, 12.36], [1.15, 7.26, 12.3], [3.46, 10.72, 12.67], [3.58, 5.42, 12.67], [1.81, 0.49, 12.92], [2.15, 5.9, 12.85], [1.1, 2.86, 13.35], [1.08, 8.54, 13.51], [4.1, 4.93, 14.02], [4.2, 10.21, 14.16], [0.19, 3.63, 14.64], [0.19, 9.07, 14.64], [4.2, 7.92, 15.12], [4.1, 2.33, 15.26], [1.08, 9.58, 15.76], [1.15, 4.3, 15.91], [2.15, 1.3, 16.38], [1.99, 6.59, 16.4], [3.57, 1.81, 16.59], [3.57, 7.26, 16.59], [1.13, 0.0, 16.92], [1.13, 5.44, 16.92], [4.43, 0.67, 17.12], [4.6, 5.95, 17.13], [3.6, 2.96, 17.6], [3.53, 8.56, 17.75], [1.66, 4.93, 18.26], [1.75, 10.21, 18.39], [2.63, 3.63, 18.88], [2.64, 9.07, 18.88], [1.75, 7.92, 19.36], [1.66, 2.33, 19.49], [3.53, 9.58, 20.0], [3.6, 4.3, 20.15], [4.6, 1.3, 20.62], [4.43, 6.59, 20.63], [1.13, 1.81, 20.83], [1.13, 7.26, 20.83], [3.57, 0.0, 21.16], [3.57, 5.44, 21.16], [1.99, 0.67, 21.36], [2.15, 5.95, 21.37], [1.15, 2.96, 21.84], [1.08, 8.56, 21.99], [4.1, 4.93, 22.49], [4.2, 10.21, 22.63], [0.19, 3.63, 23.11], [0.19, 9.07, 23.11], [4.2, 7.92, 23.59], [4.1, 2.33, 23.73], [1.06, 9.57, 24.28], [1.13, 4.33, 24.42], [2.11, 1.4, 24.91], [1.85, 6.72, 24.69], [3.56, 1.84, 25.07], [3.46, 7.39, 25.06], [1.1, 0.04, 25.39], [1.16, 5.53, 25.33], [4.39, 0.67, 25.6], [4.51, 5.88, 25.68], [3.66, 3.01, 26.06], [3.3, 8.49, 26.37], [1.92, 5.16, 26.6], [1.7, 10.31, 26.91], [3.58, 4.58, 26.72], [2.26, 8.99, 27.42], [1.18, 7.91, 27.68], [2.86, 9.11, 28.83], [4.48, 4.55, 28.19], [0.62, 6.27, 29.79], [1.84, 7.6, 29.4], [4.25, 5.5, 29.37], [3.11, 6.4, 28.98], [3.99, 4.65, 30.63], [3.15, 8.84, 43.46], [3.01, 0.68, 43.57], [0.64, 10.17, 43.5], [0.64, 7.51, 43.5], [4.54, 0.67, 41.22], [4.57, 8.84, 41.19], [2.1, 7.47, 41.22], [2.1, 10.2, 41.22], [1.08, 8.84, 38.92], [1.08, 0.67, 38.92], [3.52, 10.19, 38.92], [3.53, 7.48, 38.92], [2.47, 0.67, 36.63], [2.47, 8.84, 36.63], [0.03, 7.47, 36.63], [0.03, 10.2, 36.63], [3.9, 8.83, 34.32], [3.88, 0.66, 34.38], [1.45, 10.18, 34.32], [1.44, 7.48, 34.33], [0.4, 0.66, 32.11], [0.5, 8.87, 31.93], [2.9, 7.48, 32.15], [2.9, 10.23, 32.02], [3.15, 3.4, 43.46], [3.01, 6.12, 43.57], [0.64, 4.73, 43.5], [0.64, 2.07, 43.5], [4.54, 6.12, 41.22], [4.57, 3.39, 41.19], [2.1, 2.02, 41.22], [2.1, 4.76, 41.22], [1.08, 3.39, 38.92], [1.08, 6.12, 38.92], [3.52, 4.75, 38.92], [3.53, 2.04, 38.92], [2.47, 6.11, 36.63], [2.47, 3.39, 36.63], [0.03, 2.03, 36.63], [0.03, 4.76, 36.63], [3.89, 3.4, 34.31], [3.88, 6.11, 34.35], [1.43, 4.76, 34.37], [1.45, 2.03, 34.36], [0.41, 6.13, 32.01], [0.56, 3.34, 32.04], [2.9, 1.97, 32.09], [2.83, 4.78, 32.11]], "relaxed_positions_A": [[4.5, 2.46, 6.83], [2.45, 1.32, 7.87], [3.93, 1.81, 7.99], [1.43, 0.25, 8.67], [4.66, 0.5, 8.5], [3.94, 2.71, 9.3], [3.71, 8.45, 9.2], [1.91, 10.12, 9.93], [3.44, 2.73, 10.89], [2.85, 8.9, 10.29], [1.88, 7.85, 10.87], [1.77, 2.13, 11.06], [3.64, 9.49, 11.53], [3.63, 4.21, 11.72], [4.44, 1.39, 12.01], [4.46, 6.53, 12.12], [1.08, 1.71, 12.36], [1.15, 7.26, 12.3], [3.46, 10.72, 12.67], [3.58, 5.42, 12.67], [1.81, 0.49, 12.92], [2.15, 5.9, 12.85], [1.1, 2.86, 13.35], [1.08, 8.54, 13.51], [4.1, 4.93, 14.02], [4.2, 10.21, 14.16], [0.19, 3.63, 14.64], [0.19, 9.07, 14.64], [4.2, 7.92, 15.12], [4.1, 2.33, 15.26], [1.08, 9.58, 15.76], [1.15, 4.3, 15.91], [2.15, 1.3, 16.38], [1.99, 6.59, 16.4], [3.57, 1.81, 16.59], [3.57, 7.26, 16.59], [1.13, 0.0, 16.92], [1.13, 5.44, 16.92], [4.43, 0.67, 17.12], [4.6, 5.95, 17.13], [3.6, 2.96, 17.6], [3.53, 8.56, 17.75], [1.66, 4.93, 18.26], [1.75, 10.21, 18.39], [2.63, 3.63, 18.88], [2.64, 9.07, 18.88], [1.75, 7.92, 19.36], [1.66, 2.33, 19.49], [3.53, 9.58, 20.0], [3.6, 4.3, 20.15], [4.6, 1.3, 20.62], [4.43, 6.59, 20.63], [1.13, 1.81, 20.83], [1.13, 7.26, 20.83], [3.57, 0.0, 21.16], [3.57, 5.44, 21.16], [1.99, 0.67, 21.36], [2.15, 5.95, 21.37], [1.15, 2.96, 21.84], [1.08, 8.56, 21.99], [4.1, 4.93, 22.49], [4.2, 10.21, 22.63], [0.19, 3.63, 23.11], [0.19, 9.07, 23.11], [4.2, 7.92, 23.59], [4.1, 2.33, 23.73], [1.05, 9.62, 24.26], [1.14, 4.36, 24.36], [2.17, 1.35, 24.95], [1.88, 6.71, 24.7], [3.58, 1.9, 25.12], [3.5, 7.35, 25.07], [1.13, 0.03, 25.47], [1.17, 5.52, 25.33], [4.47, 0.8, 25.69], [4.53, 5.88, 25.69], [3.6, 3.14, 26.01], [3.39, 8.57, 26.25], [1.89, 5.1, 26.59], [1.71, 10.23, 26.95], [3.57, 4.65, 26.92], [2.38, 8.93, 27.4], [1.4, 7.77, 27.63], [3.09, 8.97, 28.75], [4.73, 4.18, 28.17], [0.88, 6.06, 29.6], [2.22, 7.35, 29.32], [4.52, 5.28, 29.23], [3.43, 6.11, 28.48], [4.02, 4.7, 30.54], [3.17, 8.85, 43.41], [3.04, 0.69, 43.52], [0.67, 10.18, 43.45], [0.67, 7.53, 43.46], [4.57, 0.69, 41.17], [4.59, 8.85, 41.14], [2.13, 7.48, 41.17], [2.13, 10.22, 41.17], [1.1, 8.85, 38.87], [1.1, 0.69, 38.87], [3.55, 10.2, 38.88], [3.55, 7.5, 38.88], [2.5, 0.69, 36.58], [2.5, 8.85, 36.58], [0.05, 7.48, 36.58], [0.05, 10.22, 36.58], [3.9, 8.85, 34.22], [3.9, 0.67, 34.32], [1.46, 10.19, 34.28], [1.45, 7.49, 34.24], [0.43, 0.67, 32.07], [0.51, 8.88, 31.87], [2.9, 7.47, 31.96], [2.9, 10.26, 31.97], [3.17, 3.41, 43.41], [3.04, 6.13, 43.52], [0.67, 4.74, 43.45], [0.67, 2.08, 43.46], [4.57, 6.13, 41.17], [4.59, 3.41, 41.14], [2.13, 2.04, 41.17], [2.13, 4.78, 41.17], [1.1, 3.41, 38.87], [1.1, 6.13, 38.87], [3.55, 4.76, 38.88], [3.55, 2.06, 38.88], [2.5, 6.13, 36.58], [2.5, 3.41, 36.58], [0.05, 2.04, 36.58], [0.05, 4.78, 36.58], [3.91, 3.41, 34.25], [3.91, 6.12, 34.26], [1.44, 4.76, 34.34], [1.47, 2.03, 34.31], [0.42, 6.11, 31.92], [0.65, 3.32, 32.06], [2.93, 1.97, 32.03], [2.85, 4.78, 32.08]], "largest_force_eV_per_A": 0.063}, "notes_on_the_results": {"warnings": ["Alone, the slab of AlPO₄ has states deep in its gap, as a face that isn't fully reconstructed does. Its bare levels, the dipole and the work may therefore be far from a real surface's, and so may the line-up where the crystals hardly bond.", "The joined cell has rearranged, moving an atom of O in AlPO₄ by 1.9 Å, and another search could end elsewhere.", "Alone, the slab of AlPO₄ has rearranged, moving an atom of O by 1.5 Å, much as in the joined cell. Its bare levels are that slab's, and the work is measured against it."]}, "run_times": ["structure search with the learned potential PET-MAD and D3 (138 atoms): 407 s on 16 vCPUs (Intel Xeon).", "r²SCAN+rVV10 potentials and edges of a bulk crystal in our DFT code (18 atoms): 5 s on 16 vCPUs (AMD EPYC).", "HSE06 band edges of a bulk crystal in our DFT code (18 atoms): 13 s on 16 vCPUs (AMD EPYC).", "r²SCAN+rVV10 relaxation of a slab in our DFT code, 3 runs (48 to 138 atoms): 42 to 319 s each on 16 vCPUs (AMD EPYC, Intel Xeon).", "r²SCAN+rVV10 single point of a slab in our DFT code, 3 runs (48 to 138 atoms): 28 to 239 s each on 16 vCPUs (AMD EPYC)."]}